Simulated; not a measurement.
{"subject": "Diffusion of the Ni vacancy along the coincidence interface of NiAl(110) with N-terminated wurtzite AlN(000-1)", "series": ["Vacancies, alone or with a guest, diffusing along the coincidence interface of NiAl(110) with N-terminated wurtzite AlN(000-1), in which the moving element changes", "Diffusion of the Ni vacancy along interfaces of NiAl (CsCl type), in which the liner or cap changes"], "method": "Plane-wave PAW r²SCAN, at a cutoff of 510 eV, with no spin–orbit coupling, zero-point energy, tunnelling or entropy. The periodic cell has 196 sites and one defect, 8.1 Å from its images. Its size is fixed, as are the atoms at its second interface, 14.2 Å away through the NiAl and 10.3 Å on the other side. The perfect crystal's cell has 128 sites, and meshes that are about as dense. A learned potential proposed the defect's forms and the hops between them, some of several atoms at once, from 4.5 Å into the NiAl, where heights are negative, to 1.0 Å beyond the interface. Any Al site of the AlN in that zone counted as the wire's do. An optimiser of ours then relaxed on r²SCAN's forces the forms that might be lowest, and the forms and saddles of the lowest routes, aiming at 0.03 eV/Å, on 4 k-points and with a Gaussian smearing of 0.25 eV. Those runs had no spin. Hops in which atoms pass from site to site in a ring round the cell, or that take an antisite about half its width from the rest of the defect, were left out. Each relaxed hop was traced from end to end, in steps that move no atom by more than about 1 Å, so a short one may have no points but its ends and its top. No frequencies were calculated. Each energy is a single point on 26 k-points, with a search for lower electronic states, extrapolated from a smearing of 0.15 eV. There the program solves a few k-points and interpolates to the rest, and the search's trials take a coarser mesh. The other methods are such single points on r²SCAN's deciding structures, on 26 k-points, scaled to their own volume of NiAl: PBEsol (480 eV, lengths × 0.9993) and RPBE (480 eV, lengths × 1.0186). Lengths, charges and moments are r²SCAN's. A route is a chain of hops that carries the defect on without end, at least partly along the named direction, and its migration barrier is its highest point over that defect's lowest form. Either element could hop into the vacancy, making antisites near it (up to three in the search's starts), so the defect is any such group that lacks one Ni atom, and it travels whole. Routes that need a second vacancy are left out. The clean interface has the crystal's composition, and a strongly bound defect may mean that a real one doesn't. Each migration barrier counts from the lowest state in its own cell, so where the interface binds the mover it can have a higher one than the crystal and still carry more.", "known_errors": "In random cases without a gap, a second search, twice as hard and on another potential, changed the easiest direction's value by 0.03 eV on average (2% of the mean value), and by over 0.1 eV in 4 of 32, and the other direction's by 0.02 eV on average (1% of the mean value), and by over 0.1 eV in 3 of 32. In tests, mostly of metals' grain boundaries, a new search in a cell of about twice the area changed the easiest direction's value by 0.15 eV on average (8% of the mean value), and by over 0.1 eV in 7 of 12, and the other direction's by 0.13 eV on average (6% of the mean value), and by over 0.1 eV in 3 of 11. One ordered boundary or interface at 0 K isn't a real one, which is more disordered and has many routes. ", "lab_check": "This sort missed its lab check, of activation energies along wires' interfaces. Differences between liners or caps were off by 0.39 eV, or 128% of their measured size. Real liners and caps are often amorphous, and ours are crystals.", "clean_interface": {"method": "r²SCAN", "surface_cells_of_wire_and_partner": [8, 11], "angle_between_their_shortest_lattice_vectors_deg": 12.4, "wire_strain_percent": 0, "partner_principal_strains_percent": [3.7, -2.7], "wire_thickness_A": 14.2, "partner_thickness_A": 10.3, "wire_atoms_in_a_full_layer": 16, "wire_atoms_added_at_the_interface": -4, "wires_outer_layers": [{"atoms": 12, "spacing_from_the_partners_first_layer_A": 1.84}], "pairs_across_the_interface": {"Al-Al": {"shortest_A": 2.65, "within_2.9_A": {"pairs_per_nm2": 6.5, "mean_A": 2.77}}, "Al-N": {"shortest_A": 1.88, "within_2.3_A": {"pairs_per_nm2": 7.5, "mean_A": 1.94}}, "Ni-Al": {"shortest_A": 2.72, "within_2.94_A": {"pairs_per_nm2": 5.4, "mean_A": 2.83}}, "Ni-N": {"shortest_A": 1.98, "within_2.34_A": {"pairs_per_nm2": 5.4, "mean_A": 2.03}}}, "work_of_separation_J_m2": 3.96, "parted_face": "The faces keep the interface's own arrangement or number of atoms, so they aren't both perfect.", "work_of_adhesion_against_a_perfect_face_J_m2": 3.44, "work_of_parting_one_layer_within_the_wire_J_m2": 3.42, "found_by": "learned potentials' searches over translations and the number of the wire's formula units, with the lowest forms relaxed in r²SCAN. The orientation and termination were chosen, and the interface was kept sharp.", "antisites": "The clean interface already has Ni on a site of the crystal's Al (2.8 Å from the plane). Sites here are named by their atoms in the clean cell. So a guest or vacancy in such an atom's place is really on the other sublattice, and its binding includes that antisite's removal, while the other element in its place restores the crystal's order."}, "in_the_perfect_crystal": [{"defect": "the Ni vacancy", "searched": {"PET-MAD": {"starts": 131, "forms": 58, "paths": 58}, "r²SCAN": {"forms": 8, "paths": 1, "further_tops_looked_at": 1}}, "forms": [{"form": "A", "emptiest_Ni_site_before_it_was_emptied": {"neighbours_A": {"Al": [2.48, 2.48, 2.48, 2.48, 2.48, 2.48, 2.48, 2.48], "Ni": [2.86, 2.86, 2.86, 2.86, 2.86, 2.86]}, "next_atom_beyond_those_A": 4.05, "Voronoi_volume_A3": 11.7}, "nearest_atom_to_that_site_now_A": 2.42, "over_the_lowest_form_eV": {"r²SCAN": 0.0}}, {"form": "B", "antisites": ["Al on Ni, 5.0 Å from the empty site", "Ni on Al, 2.5 Å from the empty site"], "element_of_the_empty_site": "Ni", "emptiest_Ni_site_before_it_was_emptied": {"neighbours_A": {"Al": [2.48, 2.48, 2.48, 2.48, 2.48, 2.48, 2.48, 2.48], "Ni": [2.86, 2.86, 2.86, 2.86, 2.86, 2.86]}, "next_atom_beyond_those_A": 4.05, "Voronoi_volume_A3": 11.7}, "nearest_atom_to_that_site_now_A": 2.22, "over_the_lowest_form_eV": {"r²SCAN": 2.16}}, {"form": "C", "antisites": ["Al on Ni, 4.0 Å from the empty site", "Ni on Al, 2.5 Å from the empty site"], "element_of_the_empty_site": "Ni", "emptiest_Ni_site_before_it_was_emptied": {"neighbours_A": {"Al": [2.48, 2.48, 2.48, 2.48, 2.48, 2.48, 2.48, 2.48], "Ni": [2.86, 2.86, 2.86, 2.86, 2.86, 2.86]}, "next_atom_beyond_those_A": 4.05, "Voronoi_volume_A3": 11.7}, "nearest_atom_to_that_site_now_A": 2.24, "over_the_lowest_form_eV": {"r²SCAN": 2.18}}, {"form": "D", "antisites": ["Al on Ni, 5.0 Å from the empty site", "Ni on Al, 4.7 Å from the empty site"], "element_of_the_empty_site": "Ni", "emptiest_Ni_site_before_it_was_emptied": {"neighbours_A": {"Al": [2.48, 2.48, 2.48, 2.48, 2.48, 2.48, 2.48, 2.48], "Ni": [2.86, 2.86, 2.86, 2.86, 2.86, 2.86]}, "next_atom_beyond_those_A": 4.05, "Voronoi_volume_A3": 11.7}, "nearest_atom_to_that_site_now_A": 2.21, "over_the_lowest_form_eV": {"r²SCAN": 2.27}}, {"form": "E", "antisites": ["Al on Ni, 4.0 Å from the empty site", "Ni on Al, 4.7 Å from the empty site"], "element_of_the_empty_site": "Ni", "emptiest_Ni_site_before_it_was_emptied": {"neighbours_A": {"Al": [2.48, 2.48, 2.48, 2.48, 2.48, 2.48, 2.48, 2.48], "Ni": [2.86, 2.86, 2.86, 2.86, 2.86, 2.86]}, "next_atom_beyond_those_A": 4.05, "Voronoi_volume_A3": 11.7}, "nearest_atom_to_that_site_now_A": 2.35, "over_the_lowest_form_eV": {"r²SCAN": 2.28}}, {"form": "F", "antisites": ["Al on Ni, 2.9 Å from the empty site", "Ni on Al, 2.5 Å from the empty site"], "element_of_the_empty_site": "Ni", "emptiest_Ni_site_before_it_was_emptied": {"neighbours_A": {"Al": [2.48, 2.48, 2.48, 2.48, 2.48, 2.48, 2.48, 2.48], "Ni": [2.86, 2.86, 2.86, 2.86, 2.86, 2.86]}, "next_atom_beyond_those_A": 4.05, "Voronoi_volume_A3": 11.7}, "nearest_atom_to_that_site_now_A": 2.31, "over_the_lowest_form_eV": {"r²SCAN": 2.4}}, {"form": "G", "antisites": ["Al on Ni, 2.9 Å from the empty site", "Ni on Al, 4.7 Å from the empty site"], "element_of_the_empty_site": "Ni", "emptiest_Ni_site_before_it_was_emptied": {"neighbours_A": {"Al": [2.48, 2.48, 2.48, 2.48, 2.48, 2.48, 2.48, 2.48], "Ni": [2.86, 2.86, 2.86, 2.86, 2.86, 2.86]}, "next_atom_beyond_those_A": 4.05, "Voronoi_volume_A3": 11.7}, "nearest_atom_to_that_site_now_A": 2.43, "over_the_lowest_form_eV": {"r²SCAN": 2.49}}, {"form": "H", "antisites": ["Al on Ni, 5.0 Å from the empty site", "Ni on Al, 2.5 Å from the empty site"], "element_of_the_empty_site": "Ni", "emptiest_Ni_site_before_it_was_emptied": {"neighbours_A": {"Al": [2.48, 2.48, 2.48, 2.48, 2.48, 2.48, 2.48, 2.48], "Ni": [2.86, 2.86, 2.86, 2.86, 2.86, 2.86]}, "next_atom_beyond_those_A": 4.05, "Voronoi_volume_A3": 11.7}, "nearest_atom_to_that_site_now_A": 2.07, "over_the_lowest_form_eV": {"r²SCAN": 2.59}}], "main_hops": [{"hop": 1, "between_forms": ["A", "A"], "atoms_that_move_A": [["Ni", 2.95]], "Ni_at_the_top": {"neighbours_A": {"Al": [2.23, 2.25, 2.25, 2.27]}, "next_atom_beyond_those_A": 3.16, "Voronoi_volume_A3": 15.3}, "top_over_its_two_ends_eV": {"r²SCAN": [2.79, 2.79]}, "top_over_the_lowest_form_eV": {"r²SCAN": 2.79}}], "lowest_route_in_any_direction": {"hops_in_a_repeat": 1, "repeat_A": 2.86, "highest_hop": 1, "migration_barrier_eV": {"r²SCAN": 2.79, "PBEsol": 2.64, "RPBE": 2.38}}}], "at_the_interface": [{"defect": "the Ni vacancy", "searched": {"PET-MAD": {"starts": 796, "forms": 316, "paths": 856}, "r²SCAN": {"forms": 28, "paths": 17, "further_tops_looked_at": 13}}, "forms": [{"form": "A", "emptiest_Ni_site_before_it_was_emptied": {"height_A": -1.03, "neighbours_A": {"N": [2.14], "Al": [2.33, 2.33, 2.41, 2.45, 2.57, 2.72], "Ni": [2.65, 2.68]}, "next_atom_beyond_those_A": 2.88, "Voronoi_volume_A3": 12.1}, "nearest_atom_to_that_site_now_A": 1.85, "over_the_lowest_form_eV": {"r²SCAN": 0.0}}, {"form": "B", "emptiest_Ni_site_before_it_was_emptied": {"height_A": -0.97, "neighbours_A": {"N": [2.06], "Al": [2.32, 2.36, 2.42, 2.5, 2.65], "Ni": [2.44, 2.52]}, "next_atom_beyond_those_A": 2.87, "Voronoi_volume_A3": 11.6}, "nearest_atom_to_that_site_now_A": 1.67, "over_the_lowest_form_eV": {"r²SCAN": 0.16}}, {"form": "C", "antisites": ["Al on Ni, 3.0 Å from the empty site", "Ni on Al, 2.3 Å from the empty site"], "element_of_the_empty_site": "Ni", "emptiest_Ni_site_before_it_was_emptied": {"height_A": -1.03, "neighbours_A": {"N": [2.14], "Al": [2.33, 2.33, 2.41, 2.45, 2.57, 2.72], "Ni": [2.65, 2.68]}, "next_atom_beyond_those_A": 2.88, "Voronoi_volume_A3": 12.1}, "nearest_atom_to_that_site_now_A": 1.69, "over_the_lowest_form_eV": {"r²SCAN": 0.29}}, {"form": "D", "antisites": ["Ni on Al, 4.5 Å from the empty site"], "atoms_between_sites": ["Al", "Al", "Al"], "element_of_the_empty_site": "Al", "emptiest_Al_site_before_it_was_emptied": {"height_A": -1.03, "neighbours_A": {"N": [1.94], "Ni": [2.3, 2.5, 2.53]}, "next_atom_beyond_those_A": 2.65, "Voronoi_volume_A3": 15.8}, "nearest_atom_to_that_site_now_A": 1.45, "host_atoms_well_off_their_sites": 3, "over_the_lowest_form_eV": {"r²SCAN": 0.34}}, {"form": "E", "antisites": ["Al on Ni, 3.0 Å from the empty site", "Ni on Al, 4.7 Å from the empty site"], "element_of_the_empty_site": "Ni", "emptiest_Ni_site_before_it_was_emptied": {"height_A": -1.03, "neighbours_A": {"N": [2.14], "Al": [2.33, 2.33, 2.41, 2.45, 2.57, 2.72], "Ni": [2.65, 2.68]}, "next_atom_beyond_those_A": 2.88, "Voronoi_volume_A3": 12.1}, "nearest_atom_to_that_site_now_A": 1.87, "over_the_lowest_form_eV": {"r²SCAN": 0.34}}, {"form": "F", "antisites": ["Al on Ni, 6.2 Å from the empty site", "Ni on Al, 2.3 Å from the empty site"], "element_of_the_empty_site": "Ni", "emptiest_Ni_site_before_it_was_emptied": {"height_A": -1.03, "neighbours_A": {"N": [2.14], "Al": [2.33, 2.33, 2.41, 2.45, 2.57, 2.72], "Ni": [2.65, 2.68]}, "next_atom_beyond_those_A": 2.88, "Voronoi_volume_A3": 12.1}, "nearest_atom_to_that_site_now_A": 1.65, "over_the_lowest_form_eV": {"r²SCAN": 0.39}}, {"form": "G", "antisites": ["Al on Ni, 3.7 Å from the empty site", "Ni on Al, 4.4 Å from the empty site"], "element_of_the_empty_site": "Ni", "emptiest_Ni_site_before_it_was_emptied": {"height_A": -0.97, "neighbours_A": {"N": [2.06], "Al": [2.32, 2.36, 2.42, 2.5, 2.65], "Ni": [2.44, 2.52]}, "next_atom_beyond_those_A": 2.87, "Voronoi_volume_A3": 11.6}, "nearest_atom_to_that_site_now_A": 1.66, "over_the_lowest_form_eV": {"r²SCAN": 0.55}}, {"form": "H", "emptiest_Ni_site_before_it_was_emptied": {"height_A": -1.03, "neighbours_A": {"N": [2.14], "Al": [2.33, 2.33, 2.41, 2.45, 2.57, 2.72], "Ni": [2.65, 2.68]}, "next_atom_beyond_those_A": 2.88, "Voronoi_volume_A3": 12.1}, "nearest_atom_to_that_site_now_A": 1.82, "host_atoms_well_off_their_sites": 1, "over_the_lowest_form_eV": {"r²SCAN": 0.59}}, {"form": "I", "emptiest_Ni_site_before_it_was_emptied": {"height_A": -0.96, "neighbours_A": {"N": [1.99], "Al": [2.37, 2.41, 2.45, 2.48, 2.63], "Ni": [2.57]}, "next_atom_beyond_those_A": 2.81, "Voronoi_volume_A3": 13.1}, "nearest_atom_to_that_site_now_A": 1.91, "over_the_lowest_form_eV": {"r²SCAN": 0.76}}, {"form": "J", "antisites": ["Ni on Al, 2.4 Å from the empty site"], "atoms_between_sites": ["Al", "Al", "Ni"], "element_of_the_empty_site": "Ni", "emptiest_Ni_site_before_it_was_emptied": {"height_A": -1.03, "neighbours_A": {"N": [2.14], "Al": [2.33, 2.33, 2.41, 2.45, 2.57, 2.72], "Ni": [2.65, 2.68]}, "next_atom_beyond_those_A": 2.88, "Voronoi_volume_A3": 12.1}, "nearest_atom_to_that_site_now_A": 1.79, "host_atoms_well_off_their_sites": 2, "over_the_lowest_form_eV": {"r²SCAN": 0.95}}, {"form": "K", "emptiest_Ni_site_before_it_was_emptied": {"height_A": -0.94, "neighbours_A": {"N": [1.98], "Al": [2.32, 2.47, 2.64, 2.65]}, "next_atom_beyond_those_A": 2.72, "Voronoi_volume_A3": 13.5}, "nearest_atom_to_that_site_now_A": 2.04, "over_the_lowest_form_eV": {"r²SCAN": 0.99}}, {"form": "L", "emptiest_Ni_site_before_it_was_emptied": {"height_A": -0.96, "neighbours_A": {"N": [1.99], "Al": [2.37, 2.41, 2.45, 2.48, 2.63], "Ni": [2.57]}, "next_atom_beyond_those_A": 2.81, "Voronoi_volume_A3": 13.1}, "nearest_atom_to_that_site_now_A": 1.74, "host_atoms_well_off_their_sites": 1, "over_the_lowest_form_eV": {"r²SCAN": 1.26}}, {"form": "M", "emptiest_Ni_site_before_it_was_emptied": {"height_A": -1.03, "neighbours_A": {"N": [2.14], "Al": [2.33, 2.33, 2.41, 2.45, 2.57, 2.72], "Ni": [2.65, 2.68]}, "next_atom_beyond_those_A": 2.88, "Voronoi_volume_A3": 12.1}, "nearest_atom_to_that_site_now_A": 1.83, "host_atoms_well_off_their_sites": 2, "over_the_lowest_form_eV": {"r²SCAN": 1.32}}, {"form": "N", "antisites": ["Al on Ni, 4.8 Å from the empty site", "Ni on Al, 2.9 Å from the empty site"], "element_of_the_empty_site": "Ni", "emptiest_Ni_site_before_it_was_emptied": {"height_A": -1.03, "neighbours_A": {"N": [2.14], "Al": [2.33, 2.33, 2.41, 2.45, 2.57, 2.72], "Ni": [2.65, 2.68]}, "next_atom_beyond_those_A": 2.88, "Voronoi_volume_A3": 12.1}, "nearest_atom_to_that_site_now_A": 1.74, "over_the_lowest_form_eV": {"r²SCAN": 1.52}}, {"form": "O", "emptiest_Ni_site_before_it_was_emptied": {"height_A": -1.03, "neighbours_A": {"N": [2.14], "Al": [2.33, 2.33, 2.41, 2.45, 2.57, 2.72], "Ni": [2.65, 2.68]}, "next_atom_beyond_those_A": 2.88, "Voronoi_volume_A3": 12.1}, "nearest_atom_to_that_site_now_A": 1.83, "host_atoms_well_off_their_sites": 2, "over_the_lowest_form_eV": {"r²SCAN": 1.74}}, {"form": "P", "emptiest_Ni_site_before_it_was_emptied": {"height_A": -0.96, "neighbours_A": {"N": [1.99], "Al": [2.37, 2.41, 2.45, 2.48, 2.63], "Ni": [2.57]}, "next_atom_beyond_those_A": 2.81, "Voronoi_volume_A3": 13.1}, "nearest_atom_to_that_site_now_A": 2.04, "host_atoms_well_off_their_sites": 2, "over_the_lowest_form_eV": {"r²SCAN": 1.93}}, {"form": "Q", "emptiest_Ni_site_before_it_was_emptied": {"height_A": -1.03, "neighbours_A": {"N": [2.14], "Al": [2.33, 2.33, 2.41, 2.45, 2.57, 2.72], "Ni": [2.65, 2.68]}, "next_atom_beyond_those_A": 2.88, "Voronoi_volume_A3": 12.1}, "nearest_atom_to_that_site_now_A": 1.8, "host_atoms_well_off_their_sites": 3, "over_the_lowest_form_eV": {"r²SCAN": 2.04}}], "main_hops": [{"hop": 1, "between_forms": ["O", "M"], "atoms_that_move_A": [["Ni", 1.94]], "Ni_at_the_top": {"height_A": -1.0, "neighbours_A": {"N": [2.14], "Ni": [2.36], "Al": [2.38, 2.45, 2.5]}, "next_atom_beyond_those_A": 2.79, "Voronoi_volume_A3": 14.6, "Bader_charge_e": -0.68}, "top_over_its_two_ends_eV": {"r²SCAN": [0.19, 0.61]}, "top_over_the_lowest_form_eV": {"r²SCAN": 1.93}}, {"hop": 2, "between_forms": ["P", "Q"], "atoms_that_move_A": [["Al", 0.96]], "Al_at_the_top": {"height_A": -0.74, "neighbours_A": {"N": [1.96]}, "next_atom_beyond_those_A": 2.39, "Voronoi_volume_A3": 14.4}, "top_over_its_two_ends_eV": {"r²SCAN": [0.14, 0.03]}, "top_over_the_lowest_form_eV": {"r²SCAN": 2.07}}, {"hop": 3, "between_forms": ["Q", "J"], "atoms_that_move_A": [["Ni", 2.41], ["Al", 1.28]], "Ni_at_the_top": {"height_A": -1.15, "neighbours_A": {"Al": [2.29, 2.38, 2.4, 2.55, 2.59, 2.65], "N": [2.47, 2.7], "Ni": [2.55]}, "next_atom_beyond_those_A": 2.94, "Voronoi_volume_A3": 13.5}, "top_over_its_two_ends_eV": {"r²SCAN": [0.13, 1.22]}, "top_over_the_lowest_form_eV": {"r²SCAN": 2.17}}, {"hop": 4, "between_forms": ["H", "P"], "atoms_that_move_A": [["Ni", 3.61]], "Ni_at_the_top": {"height_A": -0.99, "neighbours_A": {"N": [2.15, 2.76], "Al": [2.28, 2.33, 2.4, 2.6], "Ni": [2.39]}, "next_atom_beyond_those_A": 2.82, "Voronoi_volume_A3": 14.3}, "top_over_its_two_ends_eV": {"r²SCAN": [1.73, 0.38]}, "top_over_the_lowest_form_eV": {"r²SCAN": 2.32}}, {"hop": 5, "between_forms": ["N", "I"], "atoms_that_move_A": [["Ni", 2.64], ["Al", 2.4], ["Al", 0.91]], "Ni_at_the_top": {"height_A": -0.98, "neighbours_A": {"Al": [2.29, 2.36, 2.37], "Ni": [2.45], "N": [2.47, 2.47]}, "next_atom_beyond_those_A": 2.73, "Voronoi_volume_A3": 13.9, "Bader_charge_e": -0.88}, "top_over_its_two_ends_eV": {"r²SCAN": [0.8, 1.56]}, "top_over_the_lowest_form_eV": {"r²SCAN": 2.33}}, {"hop": 6, "between_forms": ["A", "K"], "atoms_that_move_A": [["Ni", 3.12]], "Ni_at_the_top": {"height_A": -0.75, "neighbours_A": {"N": [2.08, 2.49], "Al": [2.26, 2.27, 2.31, 2.52]}, "next_atom_beyond_those_A": 2.75, "Voronoi_volume_A3": 14.0}, "top_over_its_two_ends_eV": {"r²SCAN": [2.39, 1.4]}, "top_over_the_lowest_form_eV": {"r²SCAN": 2.39}}, {"hop": 7, "between_forms": ["L", "I"], "atoms_that_move_A": [["Ni", 3.86]], "Ni_at_the_top": {"height_A": -0.95, "neighbours_A": {"N": [2.01], "Ni": [2.31, 2.45, 2.69], "Al": [2.35]}, "next_atom_beyond_those_A": 2.71, "Voronoi_volume_A3": 13.9, "moment_muB": 0.35}, "top_over_its_two_ends_eV": {"r²SCAN": [1.13, 1.63]}, "top_over_the_lowest_form_eV": {"r²SCAN": 2.4}}], "lowest_route_along_[001]": {"hops_in_a_repeat": 9, "repeat_A": {"[001]": 11.45, "[1-10]": 0.0}, "highest_hop": 7, "migration_barrier_eV": {"r²SCAN": 2.4, "PBEsol": 2.31, "RPBE": 2.19}}, "lowest_route_along_[1-10]": {"hops_in_a_repeat": 11, "repeat_A": {"[001]": 0.0, "[1-10]": 8.1}, "highest_hop": 5, "migration_barrier_eV": {"r²SCAN": 2.33, "PBEsol": 2.29, "RPBE": 2.19}}}], "result": {"in the perfect crystal": {"migration_barrier_eV": {"r²SCAN": 2.79, "PBEsol": 2.64, "RPBE": 2.38}}, "along [001]": {"migration_barrier_eV": {"r²SCAN": 2.4, "PBEsol": 2.31, "RPBE": 2.19}}, "along [1-10]": {"migration_barrier_eV": {"r²SCAN": 2.33, "PBEsol": 2.29, "RPBE": 2.19}}, "segregation_energy_eV_negative_if_bound": {"r²SCAN": -1.24, "PBEsol": -1.04, "RPBE": -1.17}, "easiest_top_over_the_lowest_state_in_the_perfect_crystal_eV": {"r²SCAN": 1.09, "PBEsol": 1.25, "RPBE": 1.02}, "easiest_direction_less_the_perfect_crystal_eV": {"r²SCAN": -0.46, "PBEsol": -0.35, "RPBE": -0.19}, "agreement": "The methods agree on the sign. In r²SCAN, PBEsol and RPBE the migration barrier is lower along the interface. They span 0.27 eV, or 59% of the largest.", "with_the_segregation_energy_counted": {"about": "That difference plus the segregation energy is the change in the activation energy of the flux that this defect carries, while it's dilute and in equilibrium with the perfect crystal. A strongly bound one soon fills its sites, and then gains less. Another defect may carry more.", "easiest_direction_less_the_perfect_crystal_eV": {"r²SCAN": -1.7, "PBEsol": -1.39, "RPBE": -1.36}, "agreement": "The methods agree on the sign. In r²SCAN, PBEsol and RPBE that flux has a lower activation energy along the interface. They span 0.34 eV, or 20% of the largest."}, "log10_rates": {"about": "The common logarithm of (kT/h) exp(−E/kT), per second, with that migration barrier as E. The prefactor is assumed, and entropies and correlation are left out, so it may be off by a few powers of ten. It's for a defect that is already there.", "at_100_C": {"easiest direction": {"r²SCAN": -18.6, "PBEsol": -18.0, "RPBE": -16.7, "spread": 1.9}, "perfect crystal": {"r²SCAN": -24.8, "PBEsol": -22.8, "RPBE": -19.3, "spread": 5.5}}, "at_400_C": {"easiest direction": {"r²SCAN": -4.3, "PBEsol": -4.0, "RPBE": -3.2, "spread": 1.1}, "perfect crystal": {"r²SCAN": -7.7, "PBEsol": -6.6, "RPBE": -4.7, "spread": 3.0}}}}, "structures": {"of": "the Ni vacancy, at the interface, relaxed in r²SCAN", "cell_A": [[0.0, 8.0993, 0.0], [-11.4542, 0.0, 0.0], [0.2327, -0.3445, 24.4566]], "interface_at_z_A": 12.23, "symbols": "Al Al Al Al Al Al Al Al N N N N N N N N N N N Al Al Al Al Al Al Al Al Al Al Al Ni Ni Ni Ni Ni Ni Ni Ni Al Al Al Al Al Al Al Al Al Al Al Al Al Al Al Al Al Al Al Al Al Al Al Al Al Al Al Al Al Al Al Al Al Al Al Al Al Al Al Al Al Al Al Al Al Al N N N N N N N N N N N Al Al Al Al Al Al Al Al Al Al Al N N N N N N N N N N N Al Al Al Al Al Al Al Al Al Al Al N N N N N N N N N N N Al Al Al Al Al Al Al Al Al Al Al Ni Ni Ni Ni Ni Ni Ni Ni Ni Ni Ni Ni Ni Ni Ni Ni Ni Ni Ni Ni Ni Ni Ni Ni Ni Ni Ni Ni Ni Ni Ni Ni Ni Ni Ni Ni Ni Ni Ni Ni Ni Ni Ni Ni Ni", "lowest_form_A": [[6.52, -6.47, 23.68], [6.48, -2.45, 23.76], [9.36, -6.48, 23.72], [9.36, -2.44, 23.8], [0.75, -6.5, 23.74], [0.78, -2.43, 23.79], [3.63, -6.49, 23.71], [3.64, -2.44, 23.75], [10.0, -6.96, 20.65], [6.87, -6.23, 20.62], [3.76, -5.52, 20.57], [0.62, -4.78, 20.55], [8.94, -4.02, 20.59], [5.83, -3.27, 20.62], [2.74, -2.56, 20.61], [11.07, -1.82, 20.6], [7.9, -1.08, 20.56], [4.77, -0.34, 20.54], [1.67, -7.69, 20.62], [8.25, -7.44, 21.22], [5.12, -6.71, 21.16], [2.01, -5.92, 21.19], [10.34, -5.18, 21.24], [7.21, -4.47, 21.28], [4.11, -3.79, 21.26], [1.0, -3.06, 21.16], [9.3, -2.25, 21.09], [6.15, -1.49, 21.16], [3.05, -0.79, 21.26], [11.4, -8.18, 21.29], [5.09, -0.4, 23.45], [5.02, -4.46, 23.68], [7.93, -0.39, 23.56], [7.87, -4.44, 23.73], [10.82, -0.41, 23.74], [10.77, -4.47, 23.66], [2.26, -0.44, 23.71], [2.19, -4.51, 23.53], [6.24, -4.13, 1.27], [6.24, -0.07, 1.18], [9.12, -4.12, 1.26], [9.09, -0.07, 1.24], [0.54, -4.14, 1.23], [0.54, -0.09, 1.27], [3.38, -4.14, 1.23], [3.43, -0.08, 1.23], [6.26, -2.12, 3.33], [6.26, -6.17, 3.28], [9.11, -2.12, 3.32], [9.1, -6.17, 3.3], [0.51, -2.13, 3.32], [0.51, -6.17, 3.28], [3.38, -2.13, 3.33], [3.39, -6.18, 3.27], [6.27, -8.23, 5.32], [6.26, -4.17, 5.34], [9.09, -8.22, 5.33], [9.12, -4.17, 5.37], [0.49, -8.22, 5.3], [0.5, -4.17, 5.31], [3.4, -0.13, 5.29], [3.36, -4.17, 5.3], [6.23, -6.2, 7.3], [6.25, -2.15, 7.38], [9.08, -6.22, 7.39], [9.12, -2.17, 7.42], [0.48, -6.19, 7.31], [0.51, -2.21, 7.41], [3.39, -6.2, 7.18], [3.36, -2.15, 7.34], [6.11, -4.11, 9.37], [6.2, -8.2, 9.36], [9.12, -4.27, 9.42], [9.14, -8.29, 9.43], [3.33, -1.61, 11.32], [0.6, -8.22, 9.36], [3.2, -4.18, 9.41], [3.38, -8.11, 9.24], [6.27, -2.06, 11.32], [5.63, -6.05, 11.3], [9.24, -2.42, 11.38], [8.69, -6.56, 11.44], [1.14, -5.98, 11.24], [0.69, -2.9, 11.3], [8.31, -7.3, 13.16], [5.21, -6.63, 13.06], [1.95, -5.93, 13.01], [10.34, -5.12, 13.31], [7.24, -4.41, 13.29], [4.1, -3.7, 13.2], [0.98, -2.92, 13.16], [9.3, -2.19, 13.23], [6.23, -1.5, 13.12], [3.11, -0.83, 13.03], [11.37, -8.11, 13.18], [10.07, -6.9, 13.79], [6.92, -6.16, 13.79], [3.73, -5.47, 13.6], [0.63, -4.7, 13.74], [8.97, -3.96, 13.8], [5.85, -3.27, 13.77], [2.73, -2.55, 13.77], [11.04, -1.74, 13.77], [7.95, -0.97, 13.72], [4.85, -0.3, 13.63], [1.68, -7.71, 13.62], [10.03, -6.95, 15.68], [6.89, -6.21, 15.67], [3.76, -5.5, 15.55], [0.67, -4.74, 15.64], [8.97, -3.98, 15.7], [5.84, -3.26, 15.66], [2.73, -2.54, 15.64], [11.06, -1.8, 15.66], [7.93, -1.03, 15.63], [4.81, -0.32, 15.56], [1.7, -7.7, 15.55], [8.28, -7.39, 16.24], [5.14, -6.67, 16.18], [2.04, -5.95, 16.18], [10.36, -5.18, 16.22], [7.22, -4.44, 16.23], [4.1, -3.74, 16.19], [0.99, -2.98, 16.23], [9.31, -2.23, 16.23], [6.18, -1.5, 16.2], [3.07, -0.77, 16.18], [11.42, -8.13, 16.21], [8.26, -7.37, 18.14], [5.13, -6.65, 18.09], [2.02, -5.93, 18.08], [10.34, -5.18, 18.12], [7.21, -4.44, 18.13], [4.09, -3.72, 18.1], [0.98, -2.97, 18.12], [9.3, -2.22, 18.14], [6.17, -1.49, 18.1], [3.05, -0.76, 18.09], [11.4, -8.11, 18.12], [10.02, -6.93, 18.73], [6.87, -6.19, 18.7], [3.76, -5.47, 18.67], [0.64, -4.74, 18.66], [8.96, -3.99, 18.69], [5.83, -3.25, 18.7], [2.74, -2.52, 18.7], [11.06, -1.77, 18.69], [7.91, -1.03, 18.67], [4.78, -0.31, 18.66], [1.68, -7.68, 18.71], [4.83, -6.13, 1.27], [4.82, -2.12, 1.34], [7.67, -6.13, 1.3], [7.66, -2.1, 1.3], [10.54, -6.16, 1.3], [10.56, -2.1, 1.3], [1.97, -6.18, 1.27], [1.99, -2.11, 1.33], [4.82, -4.14, 3.31], [4.84, -0.1, 3.25], [7.69, -4.15, 3.32], [7.67, -0.1, 3.26], [10.53, -4.15, 3.28], [10.52, -0.1, 3.28], [1.95, -4.15, 3.26], [1.96, -0.1, 3.29], [4.83, -2.17, 5.34], [4.85, -6.2, 5.24], [7.7, -2.16, 5.35], [7.69, -6.18, 5.32], [10.52, -2.13, 5.36], [10.51, -6.2, 5.31], [1.91, -2.14, 5.35], [1.92, -6.2, 5.25], [4.83, -8.26, 7.3], [4.77, -4.16, 7.33], [7.69, -8.23, 7.41], [7.66, -4.18, 7.42], [10.54, -8.23, 7.36], [10.54, -4.21, 7.42], [1.91, -8.24, 7.28], [1.94, -4.19, 7.31], [4.7, -6.12, 9.2], [4.72, -2.02, 9.41], [7.47, -6.2, 9.43], [7.72, -2.2, 9.48], [10.56, -6.3, 9.36], [10.65, -2.17, 9.5], [2.0, -6.23, 9.11], [1.97, -2.08, 9.43], [4.57, -3.75, 11.29], [7.49, -4.34, 11.3], [10.42, -4.84, 11.36], [10.81, -7.97, 11.3], [0.58, -4.29, 9.44]], "top_of_the_easiest_route_A": [[6.52, -6.47, 23.68], [6.48, -2.45, 23.76], [9.36, -6.48, 23.72], [9.36, -2.44, 23.8], [0.75, -6.5, 23.74], [0.78, -2.43, 23.79], [3.63, -6.49, 23.71], [3.64, -2.44, 23.75], [10.0, -6.96, 20.65], [6.87, -6.23, 20.62], [3.76, -5.52, 20.57], [0.62, -4.78, 20.55], [8.94, -4.02, 20.59], [5.83, -3.27, 20.62], [2.74, -2.56, 20.61], [11.07, -1.82, 20.6], [7.9, -1.08, 20.56], [4.77, -0.34, 20.54], [1.67, -7.69, 20.62], [8.25, -7.44, 21.22], [5.12, -6.71, 21.16], [2.01, -5.92, 21.19], [10.34, -5.18, 21.24], [7.21, -4.47, 21.28], [4.11, -3.79, 21.26], [1.0, -3.06, 21.16], [9.3, -2.25, 21.09], [6.15, -1.49, 21.16], [3.05, -0.79, 21.26], [11.4, -8.18, 21.29], [5.09, -0.4, 23.45], [5.02, -4.46, 23.68], [7.93, -0.39, 23.56], [7.87, -4.44, 23.73], [10.82, -0.41, 23.74], [10.77, -4.47, 23.66], [2.26, -0.44, 23.71], [2.19, -4.51, 23.53], [6.26, -4.14, 1.27], [6.26, -0.08, 1.19], [9.14, -4.14, 1.26], [9.11, -0.08, 1.24], [0.56, -4.15, 1.23], [0.56, -0.1, 1.27], [3.4, -4.15, 1.23], [3.45, -0.09, 1.22], [6.29, -2.15, 3.33], [6.29, -6.2, 3.29], [9.15, -2.15, 3.31], [9.15, -6.2, 3.3], [0.56, -2.15, 3.32], [0.56, -6.2, 3.29], [3.42, -2.15, 3.33], [3.42, -6.2, 3.29], [6.31, -8.26, 5.31], [6.29, -4.2, 5.34], [9.16, -8.25, 5.32], [9.19, -4.2, 5.35], [0.56, -8.25, 5.32], [0.56, -4.2, 5.32], [3.44, -0.16, 5.3], [3.41, -4.2, 5.32], [6.28, -6.25, 7.3], [6.3, -2.2, 7.36], [9.18, -6.27, 7.36], [9.2, -2.22, 7.4], [0.56, -6.24, 7.37], [0.6, -2.25, 7.44], [3.47, -6.26, 7.26], [3.42, -2.21, 7.36], [6.24, -4.18, 9.31], [6.28, -8.27, 9.24], [9.21, -4.3, 9.37], [9.18, -8.36, 9.41], [3.53, -2.08, 11.47], [0.69, -8.32, 9.4], [3.33, -4.3, 9.42], [3.46, -8.23, 9.35], [6.35, -1.86, 11.26], [5.24, -5.33, 11.52], [9.26, -2.42, 11.36], [8.87, -6.54, 11.38], [1.09, -5.98, 11.25], [0.69, -2.86, 11.32], [8.24, -7.29, 13.11], [5.09, -6.52, 13.07], [1.87, -5.94, 13.02], [10.26, -5.14, 13.29], [7.14, -4.38, 13.23], [4.03, -3.66, 13.0], [0.92, -2.94, 13.2], [9.24, -2.19, 13.23], [6.16, -1.48, 13.11], [3.09, -0.89, 13.01], [11.33, -8.13, 13.2], [10.02, -6.92, 13.79], [6.86, -6.13, 13.75], [3.6, -5.42, 13.65], [0.55, -4.71, 13.74], [8.89, -3.96, 13.76], [5.77, -3.22, 13.74], [2.64, -2.54, 13.82], [10.99, -1.75, 13.77], [7.9, -0.96, 13.72], [4.76, -0.24, 13.6], [1.65, -7.74, 13.6], [9.98, -6.95, 15.67], [6.85, -6.2, 15.63], [3.7, -5.46, 15.55], [0.62, -4.74, 15.64], [8.92, -3.98, 15.67], [5.78, -3.25, 15.62], [2.69, -2.54, 15.66], [11.02, -1.8, 15.67], [7.88, -1.02, 15.62], [4.77, -0.29, 15.53], [1.67, -7.7, 15.54], [8.23, -7.38, 16.24], [5.1, -6.65, 16.16], [1.98, -5.95, 16.18], [10.3, -5.18, 16.21], [7.17, -4.43, 16.22], [4.06, -3.72, 16.22], [0.94, -2.99, 16.24], [9.26, -2.23, 16.23], [6.13, -1.48, 16.18], [3.04, -0.76, 16.18], [11.38, -8.13, 16.21], [8.24, -7.36, 18.13], [5.11, -6.64, 18.07], [2.0, -5.93, 18.08], [10.31, -5.17, 18.11], [7.18, -4.43, 18.11], [4.07, -3.71, 18.11], [0.96, -2.97, 18.13], [9.28, -2.22, 18.13], [6.14, -1.49, 18.08], [3.03, -0.76, 18.08], [11.37, -8.11, 18.11], [9.99, -6.93, 18.73], [6.85, -6.18, 18.7], [3.73, -5.47, 18.68], [0.61, -4.74, 18.67], [8.93, -3.99, 18.69], [5.81, -3.25, 18.71], [2.71, -2.51, 18.71], [11.04, -1.77, 18.69], [7.89, -1.03, 18.67], [4.76, -0.3, 18.66], [1.66, -7.67, 18.72], [4.85, -6.15, 1.27], [4.84, -2.13, 1.34], [7.69, -6.14, 1.3], [7.67, -2.11, 1.3], [10.56, -6.17, 1.3], [10.58, -2.11, 1.3], [1.99, -6.2, 1.27], [2.01, -2.12, 1.33], [4.85, -4.17, 3.32], [4.86, -0.12, 3.25], [7.72, -4.17, 3.32], [7.71, -0.12, 3.26], [10.58, -4.18, 3.28], [10.57, -0.12, 3.29], [1.99, -4.17, 3.26], [2.0, -0.12, 3.3], [4.86, -2.2, 5.34], [4.87, -6.23, 5.27], [7.75, -2.2, 5.35], [7.74, -6.21, 5.31], [10.6, -2.16, 5.35], [10.59, -6.23, 5.32], [1.97, -2.17, 5.36], [1.98, -6.23, 5.29], [4.85, -8.3, 7.3], [4.83, -4.21, 7.37], [7.78, -8.29, 7.36], [7.75, -4.24, 7.36], [10.63, -8.28, 7.37], [10.64, -4.24, 7.4], [2.0, -8.29, 7.33], [2.0, -4.25, 7.35], [4.85, -6.22, 9.35], [4.78, -2.15, 9.45], [7.68, -6.22, 9.29], [7.76, -2.27, 9.43], [10.61, -6.38, 9.43], [10.7, -2.23, 9.49], [2.09, -6.34, 9.19], [2.11, -2.22, 9.51], [7.54, -4.36, 11.25], [6.61, -7.24, 11.25], [10.44, -4.73, 11.34], [10.81, -8.21, 11.3], [0.65, -4.35, 9.46]]}, "run_times": ["search for forms and paths on the learned potential PET-MAD, 2 runs (195 atoms): 83 to 12,040 s each on 16 vCPUs (AMD EPYC).", "r²SCAN relaxations of forms, paths and saddles in the DFT code, 57 runs (127 to 195 atoms): 150 to 7,452 s each on 8 vCPUs (AMD EPYC, AMD EPYC 9755, Intel Xeon, Intel Xeon 6975P-C).", "search for forms and paths on the learned potential PET-MAD, 12 runs (127 to 195 atoms): 6 to 1,423 s each on 8 vCPUs (AMD EPYC, Intel Xeon).", "r²SCAN relaxations of forms, paths and saddles in the DFT code (195 atoms): 4,549 s on 32 vCPUs (Intel Xeon 6975P-C).", "r²SCAN single point, with a search for lower electronic states, in the DFT code, 27 runs (127 to 196 atoms): 35 to 73 s each on one H100.", "PBEsol stresses of the perfect crystal, for its lattice, in the DFT code (2 atoms): 5 s on 16 vCPUs (AMD EPYC).", "PBEsol single point, with a search for lower electronic states, in the DFT code, 5 runs (195 atoms): 23 to 38 s each on one H100.", "RPBE stresses of the perfect crystal, for its lattice, in the DFT code (2 atoms): 7 s on 16 vCPUs (AMD EPYC).", "RPBE single point, with a search for lower electronic states, in the DFT code, 5 runs (195 atoms): 24 to 29 s each on one H100.", "PBEsol single point, with a search for lower electronic states, in the DFT code (196 atoms): 312 s on 16 vCPUs (Intel Xeon).", "RPBE single point, with a search for lower electronic states, in the DFT code (196 atoms): 473 s on 16 vCPUs (Intel Xeon).", "r²SCAN single point, with a search for lower electronic states, in the DFT code, 8 runs (127 to 128 atoms): 31 to 37 s each on one H200.", "PBEsol single point, with a search for lower electronic states, in the DFT code, 3 runs (127 to 128 atoms): 17 to 21 s each on one H200.", "RPBE single point, with a search for lower electronic states, in the DFT code, 3 runs (127 to 128 atoms): 18 to 22 s each on one H200."]}